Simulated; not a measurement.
{"film": "amorphous In–Ga–Zn oxide (In:Ga:Zn = 4:1:1)", "defect": "one added F", "series": "Added F atoms in amorphous In–Ga–Zn oxide (In:Ga:Zn = 4:1:1), from site to site", "method": "Plane-wave PAW DFT in our DFT code, at the one k-point (¼, ¼, ¼) and at the film's own fixed lattice. r²SCAN found the structures, with the middle of a smooth cutoff at 330 eV in the searches and then at 540 eV. HSE06, DD-PBE0 and HISS are single points at those structures, at 510 eV. DD-PBE0 has 1/ε∞ = 0.257 of exact exchange, by the film's calculated ε∞, and HISS is a double range-separated hybrid. An even number of electrons was relaxed without spin, and then tested for a lower magnetic state in r²SCAN, but not in the hybrids. \"HSE06, relaxed\" is no single point, but has each structure converged again in HSE06. At each charge DFT relaxed starting structures about the site. Where a first round of those gave a form of the wanted sort, with an even number of electrons, a learned potential proposed more. The lowest form of that sort was taken, which needn't be the lowest in the cell. Where hops were searched, it then settled, step by step, into any lower minimum that it reaches with its charge kept, either over less than 0.2 eV or, if that minimum is no hop away, by a way no higher than its lowest hop. The film wasn't annealed about it. Only the ion F⁻ was searched, between the film's atoms or in the place of an O that it pushes out. The first starts lay within about 3.5 Å of the chosen O, and were followed wherever they relaxed to. A hop moves the defect by over 1.5 Å, or changes which anions are bonded to each other. It keeps its charge all the way, and in r²SCAN has a barrier back of at least 0.15 eV. Ways on which the charge leaves for a band weren't aimed at, and don't count. A move of under 2.5 Å counts only if the ion both loses a metal and gains one. Changing places with an O was hardly searched. A hop may only cross the void that it's in, and leaving that can take several times as much, so the lowest doesn't show how mobile it is. A hop's barrier is r²SCAN's highest saddle over the start, with no zero-point energy or correction for images. Where it has several, those within 0.1 eV of that one were tested too, and some lower ones, as where its prefactor is large. Its rate adds the waiting time over any of them that lengthens the wait by a quarter or more in some method. An untested one may still be the slowest. A rate is along that one way, and counts no time in any minimum but the start. A hop's end may fall further. A single hop may be undone, so these aren't the activation energies of diffusion. Climbing-image nudged elastic bands (NEBs) ran towards the likeliest neighbouring minima. A saddle was sought at each hump, and any that converged was relaxed down both sides, until saddles, or NEBs with no hump, joined the two ends, or a few rounds had run. The lowest hops found are given, with each sort of end in turn. Rates are from harmonic transition-state theory with quantum modes and no thermal expansion, times Skodje and Truhlar's tunnelling factor for a parabolic barrier. A prefactor is one saddle's rate divided by exp(−barrier/kT), so it includes the zero-point energy, which the barrier leaves out. Every method's rate has r²SCAN's prefactor, in which any other mode within 15 cm⁻¹ of zero counts as 15. The modes are the whole cell's, at the lower cutoff. Structures and charges are r²SCAN's. A way that was still unjoined after a few rounds of NEBs was dropped, unless those put it under every joined hop, in which case more were run. In, Ga and Zn count as bonded to O, F or N within 2.65, 2.35 and 2.5 Å, and to Cl within 0.35 more. Two anions are bonded within 2.1 Å, or 2.3 with Cl. A metal's count of O leaves out an added O₂. Its bond to O is broken or made if it passes that length by 0.15 Å on both sides.", "film's_making": "The film is modelled by 7 cubic, periodic and stoichiometric cells of 174 atoms, with no surface and no hydrogen of their own. A learned potential cooled each from a melt, at 10 K/ps from 1,900 to 700 K, at no pressure. 1 more of this film's cells was dropped for beginning to crystallise. r²SCAN relaxed the cells to zero pressure, though a cube keeps a shear stress of about 1 GPa, and aged them: it put a vacancy (neutral, and +2) or a proton at each O, or a hydride beside each metal atom, relaxed, undid that and relaxed again, and kept any form that was over 0.04 eV lower with no O–O or metal–metal bond. A wider search can still find lower ones. A sputtered or ALD film isn't made so, and its structure may differ.", "known_errors": "At 14 sites of seven such defects in two compositions, r²SCAN's search was repeated with about twice the starts and paths. Two, of F and Cl in an O's place, found lower starts and hadn't ended. Of the others' 14 lowest barriers, eight stayed within 0.05 eV, and six fell, by 3 to 23%, so a lower hop is often missed. Converged again in cells four times as large, in r²SCAN at the lower cutoff, 13 barriers moved by 0.06 eV (root mean square; 4% of their mean), and one of them by about 20%. Another, which moves 26 atoms, didn't converge there. At the same structures, 94 r²SCAN barriers, none of them O₂'s, differed in VASP by 0.05 eV (root mean square; 4% of their mean), and the oxide ion's by 9%. Against the RPA at the same structures, 131 barriers of F, Cl, N₂ and the oxide ion differed by 8% in r²SCAN, 4% in HSE06, 5% in DD-PBE0 and 14% in HISS (root mean squares, over their mean of 1.3 eV). These defects' prefactors weren't tested, and nor was the harmonic approximation.", "lab_check": "We know of no measured barrier or rate that is surely this defect's, so these values are unchecked.", "cell": {"atoms": "In48 Ga12 Zn12 O102", "side_Å": 13.17, "film's_density_g/cm³": 6.37}, "site": "cell 6, site 86, an O that was chosen at random, apart from its cell's others", "charges": [{"charge": "−1", "start": {"it_is": "a fluoride ion", "its_anions": [{"atom": "F", "its_metals_(and_how_many_O_each_has)": "In at 2.16 Å (5 O), In at 2.27 Å (5 O), Zn at 2.41 Å (4 O)", "Bader_charge_e": -0.81}]}, "search": "21 relaxations at neighbouring places, 32 NEBs and 28 saddles, some of which may be the same", "hops": [{"hop": "F moves to another place", "its_move_Å": 1.93, "its_metals": {"kept": "In", "lost": "InZn", "gained": "Ga"}, "saddles_on_the_way": 2, "film's_change": {"furthest_move": "O by 2.79 Å", "move_over_0.5_Å": "3 O, 1 F and 1 In", "bonds_broken": "3 In–O and 1 Zn–O", "bonds_made": "1 In–O and 2 Zn–O"}, "saddle": {"its_unstable_mode_moves_most": "O", "its_anions": [{"atom": "F", "its_metals_(and_how_many_O_each_has)": "In at 2.21 Å (6 O), In at 2.22 Å (5 O), Ga at 2.23 Å (4 O), Zn at 2.45 Å (5 O)", "Bader_charge_e": -0.81}], "moving_O's_metals": "In at 2.06 Å (6 O), Zn at 2.22 Å (5 O), Zn at 2.25 Å (6 O), In at 2.33 Å (5 O)", "atoms_within_3.5_Å_of_the_moving_O_xyz": "O 0.00 0.00 0.00; In -0.74 -0.81 -1.75; Zn 0.67 -1.72 1.23; Zn 2.01 -0.39 -0.93; In -1.68 1.60 0.12; O 0.76 0.77 -2.44; F -1.04 -2.49 -0.35; O -0.63 -1.11 2.46; O 0.01 2.89 0.12; O -2.03 0.97 -2.04; In 1.52 2.39 -1.29; O 2.70 -1.43 0.61; O 1.44 -2.11 -1.84; O 3.01 1.50 -0.01; O -3.00 0.85 1.58", "imaginary_wavenumber_cm⁻¹": 51}, "end": {"it_is": "a fluoride ion", "its_anions": [{"atom": "F", "its_metals_(and_how_many_O_each_has)": "Ga at 1.99 Å (5 O), In at 2.13 Å (5 O)", "Bader_charge_e": -0.8}]}, "end_over_the_start_eV": {"r²SCAN": 0.87, "HSE06": 0.93, "DD-PBE0": 0.94, "HISS": 1.07, "HSE06, relaxed": 0.96}, "barrier_eV": {"r²SCAN": 1.05, "HSE06": 1.15, "DD-PBE0": 1.16, "HISS": 1.33, "HSE06, relaxed": 1.15}, "barrier's_range_across_methods": {"eV": 0.28, "percent_of_their_mean": 24}, "zero-point_change_eV": -0.07, "other_saddles_that_slow_it": [{"over_r²SCAN's_highest_eV": {"r²SCAN": -0.13, "HSE06": -0.14, "DD-PBE0": -0.14, "HISS": -0.15}, "imaginary_wavenumber_cm⁻¹": 59, "zero-point_change_eV": -0.05, "prefactor_THz": {"100 °C": 66.0, "250 °C": 56.0, "400 °C": 52.0}}], "rates": {"100 °C": {"prefactor_THz": 540.0, "log10_of_the_rate_per_second": {"r²SCAN": 0.5, "HSE06": -0.8, "DD-PBE0": -1.0, "HISS": -3.2, "HSE06, relaxed": -0.8}, "range_in_decades": 3.7}, "250 °C": {"prefactor_THz": 430.0, "log10_of_the_rate_per_second": {"r²SCAN": 4.4, "HSE06": 3.5, "DD-PBE0": 3.3, "HISS": 1.8, "HSE06, relaxed": 3.4}, "range_in_decades": 2.6}, "400 °C": {"prefactor_THz": 390.0, "log10_of_the_rate_per_second": {"r²SCAN": 6.5, "HSE06": 5.8, "DD-PBE0": 5.7, "HISS": 4.5, "HSE06, relaxed": 5.8}, "range_in_decades": 2.0}}, "notes": ["Its rates count the other saddle given too, while the barrier and the prefactor beside them are those of r²SCAN's highest alone. A height over it is from single points at both saddles, as the search left them, with spin tested only at a narrow gap. Relaxed HSE06 takes HSE06's."]}, {"hop": "F moves to another place", "its_move_Å": 4.43, "its_metals": {"kept": "none", "lost": "In2Zn", "gained": "InZn2"}, "saddles_on_the_way": 1, "film's_change": {"furthest_move": "F by 4.43 Å", "move_over_0.5_Å": "1 F and 2 O"}, "saddle": {"its_unstable_mode_moves_most": "F", "its_anions": [{"atom": "F", "its_metals_(and_how_many_O_each_has)": "In at 2.09 Å (5 O), Zn at 2.18 Å (4 O), In at 2.33 Å (4 O)", "Bader_charge_e": -0.8}], "atoms_within_3.5_Å_of_the_moving_F_xyz": "F 0.00 0.00 0.00; In -1.75 -0.82 0.79; Zn 1.57 1.48 -0.34; In 0.31 -1.22 -1.97; O 2.02 -0.29 -1.27; O -1.27 -2.02 -0.86; O 2.14 0.60 1.40; O -2.37 0.98 -0.59; O -1.30 0.53 2.28; O 0.34 2.79 0.17; Zn 0.64 0.54 2.82; Ga 3.01 -0.79 0.41; In -1.70 2.83 0.10; O -1.28 -0.37 -3.03", "imaginary_wavenumber_cm⁻¹": 47}, "end": {"it_is": "a fluoride ion", "its_anions": [{"atom": "F", "its_metals_(and_how_many_O_each_has)": "Zn at 2.11 Å (4 O), In at 2.14 Å (5 O), Zn at 2.27 Å (4 O)", "Bader_charge_e": -0.8}]}, "end_over_the_start_eV": {"r²SCAN": 1.0, "HSE06": 0.96, "DD-PBE0": 0.97, "HISS": 1.0, "HSE06, relaxed": 0.97}, "barrier_eV": {"r²SCAN": 1.47, "HSE06": 1.48, "DD-PBE0": 1.48, "HISS": 1.55, "HSE06, relaxed": 1.45}, "barrier's_range_across_methods": {"eV": 0.11, "percent_of_their_mean": 7}, "zero-point_change_eV": -0.01, "rates": {"100 °C": {"prefactor_THz": 18.0, "log10_of_the_rate_per_second": {"r²SCAN": -6.6, "HSE06": -6.7, "DD-PBE0": -6.8, "HISS": -7.7, "HSE06, relaxed": -6.3}, "range_in_decades": 1.4}, "250 °C": {"prefactor_THz": 18.0, "log10_of_the_rate_per_second": {"r²SCAN": -0.9, "HSE06": -1.0, "DD-PBE0": -1.0, "HISS": -1.7, "HSE06, relaxed": -0.7}, "range_in_decades": 1.0}, "400 °C": {"prefactor_THz": 19.0, "log10_of_the_rate_per_second": {"r²SCAN": 2.3, "HSE06": 2.2, "DD-PBE0": 2.2, "HISS": 1.7, "HSE06, relaxed": 2.5}, "range_in_decades": 0.8}}}], "barriers_of_the_other_hops_that_were_found,_in_r²SCAN_at_the_lower_cutoff_eV": [1.75, 1.9, 2.0, 2.1, 2.34]}], "note_on_the_runs": "A run of rough relaxations has up to four, with the time of all and the steps of the longest.", "run_times": ["rough r²SCAN relaxations of a search, in our DFT code, 6 runs (175 atoms): 701 to 2,542 s each on 4 vCPUs (AMD EPYC, Intel Xeon).", "rough r²SCAN bands, with their saddles and descents, in our DFT code, 32 runs (175 atoms): 344 to 5,767 s each on 4 vCPUs (AMD EPYC, Intel Xeon).", "r²SCAN saddle search and single point, in our DFT code, 2 runs (175 atoms): 692 to 807 s each on 8 vCPUs (Intel Xeon).", "single points in HSE06, DD-PBE0, HISS, with the search for lower states, in our DFT code, 4 runs (175 atoms): 829 to 1,555 s each on 16 vCPUs (AMD EPYC, Intel Xeon).", "HSE06 saddle search and single point, in our DFT code, 2 runs (175 atoms): 1,096 to 1,271 s each on 16 vCPUs (AMD EPYC).", "r²SCAN relaxation and single point, in our DFT code, 2 runs (175 atoms): 246 to 254 s each on 8 vCPUs (AMD EPYC).", "HSE06 relaxation and single point, in our DFT code, 2 runs (175 atoms): 419 to 455 s each on 16 vCPUs (AMD EPYC).", "the whole cell's rough r²SCAN force constants, by finite differences, in our DFT code, 4 runs (175 atoms): 233 to 276 s each on one H100.", "single points in r²SCAN, HSE06, DD-PBE0, HISS, with the search for lower states, in our DFT code, 2 runs (175 atoms): 56 to 67 s each on one H100."]}